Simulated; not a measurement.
{"formula": "CsInF4", "space_group": "Pbcm", "property": "orbital make-up of the electronic states", "method": {"name": "r²SCAN, with Löwdin's projections of the states", "program": "our DFT code", "known_error": "In our tests on 61 crystals, our DFT code and VASP agreed within 0.05 eV on a centre and 1 point on a share nine times in ten, but another choice of orbitals often changes a share by 10 to 60% of itself, and typically moves a centre by 0.1 eV, or by 0.3 for an early metal's d and 0.7 for a metal's p."}, "notes": ["Our DFT code projects the states on free atoms' orbitals, made orthogonal by Löwdin's method, and our own script averages over energy, so counts and shares are approximate.", "A shell's centre is the mean energy of the middle 80% of its filled states, over all its element's atoms, and its marks are the means around their 10% and 90% points. Its count includes its share of the bonds, so a formally empty shell has one too.", "What a shell has below the lowest energy that is counted, as in the 2s bands of N, O and F, is left out, so its count can be short.", "Energies are from the valence-band top, and states are counted down to −12 eV, or −17 for Cs 5p and In 5s. A shell may have gaps between its marks, so its centre is a mean and needn't be a level. Weight in a distant band can pull a mark far out, and the centre too.", "The shares of the highest filled and the lowest empty state are means over any states that are degenerate with them. Those within 0.3 eV can differ, since a flatter band nearby can outweigh that state.", "The empty d shell of Cs isn't projected on, so the other atoms' shares take in part of that weight.", "These states are calculated without spin–orbit coupling, which would split Cs 5p and In 5p.", "The remaining notes are on the crystal's structure and ground state.", "The gap of a halide in r²SCAN is typically 25 to 35% too narrow, by our tests."], "caution": "Some of these results are doubtful; see the notes after them.", "structure": {"cell": {"a": 6.651, "b": 8.177, "c": 8.242}, "sites": [["Cs", "4d", 0.4867, 0.2062, 0.25], ["In", "4a", 0, 0, 0], ["F", "4c", 0.0912, 0.25, 0], ["F", "4d", 0.0729, 0.5151, 0.25], ["F", "8e", 0.2886, 0.5572, 0.546]], "relaxed_in": "r²SCAN", "starting_structure": "a guess, made by putting other elements into another crystal's structure, and relaxing or resizing it with learned potentials"}, "values": {"filled_shells": {"Cs 5p": {"electrons_per_atom": 5.9, "centre_eV": -4.07, "lower_mark_eV": -4.5, "upper_mark_eV": -2.8}, "In 5s": {"electrons_per_atom": 0.4, "centre_eV": -3.99, "lower_mark_eV": -4.8, "upper_mark_eV": -1.9}, "In 5p": {"electrons_per_atom": 0.5, "centre_eV": -2.43, "lower_mark_eV": -4.0, "upper_mark_eV": -1.1}, "F 2p": {"electrons_per_atom": 5.7, "centre_eV": -1.15, "lower_mark_eV": -3.3, "upper_mark_eV": -0.2}}, "shares_within_0.3_eV_of_the_valence_band_top_percent": {"F 2p": 95, "the rest": 5}, "shares_within_0.3_eV_of_the_conduction_band_bottom_percent": {"In 5s": 44, "F 2p": 13, "In 5p": 1, "the rest": 42}, "shares_of_the_highest_filled_state_percent": {"F 2p": 92, "the rest": 7}, "shares_of_the_lowest_empty_state_percent": {"In 5s": 41, "F 2p": 11, "the rest": 47}}, "ground_state": {"method": "r²SCAN", "program": "our DFT code", "energy_above_hull_meV_per_atom": 0, "magnetic_order": "none"}, "notes_on_the_results": {"notes": ["The highest energy at which Cs 5p holds most of the states is −3.64 eV, with no empty range between that and the next filled states.", "The rest of the states lies in shells that aren't named, such as most elements' outer s, or in no orbital, as between the atoms. At the conduction-band bottom it is so large that the named shells are a poor description. Most metals' empty p shells aren't projected on, so their neighbours' counts and shares take in part of that weight.", "The remaining notes are on the crystal's structure and ground state.", "Learned potentials relaxed some other structures of this formula and put them higher, and DFT didn't calculate them, so one may still be lower."]}, "run_times": {"this_property": ["Our DFT code, r²SCAN single point with density of states (24 atoms, 36 k-points, 441-point k-mesh for the density of states): 17 s on 16 vCPUs (AMD EPYC)."]}}